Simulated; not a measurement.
{"formula": "BaBi(BF4)F6", "space_group": "Pnma", "property": "Bader charges", "method": {"name": "r²SCAN, with Bader's analysis of the density", "program": "our DFT code", "known_error": "In our tests on over 100 crystals, our DFT code's and VASP's mean charges of an element differed by 0.01 e in the median, and by about 0.3 e at most, in perchlorates, where our DFT code's match a calculation with all the electrons."}, "notes": ["Sites are numbered by element in the order of the structure's list, and are given only where an element's atoms differ by 0.05 e or more.", "A Bader charge is not an oxidation state: in a salt it's usually smaller, and in an alloy it also counts how the atoms share the space.", "Our own script averages the atoms' charges, and gives any maximum of the density on a bond between two like atoms of a non-metal or metalloid to those atoms.", "The values leave out spin–orbit coupling.", "The remaining notes are on the crystal's structure and ground state.", "The gap of a halide in r²SCAN is typically 25 to 35% too narrow, by our tests."], "values": {"mean_charges_e": {"Ba": 1.82, "Bi": 3.05, "B": 2.53, "F": -0.74}, "charges_of_unlike_sites_e": {"F1": -0.64, "F2": -0.86, "F3": -0.67, "F4": -0.86, "F5": -0.66, "F6": -0.67, "F7": -0.86}, "mean_basin_volumes_Å3": {"Ba": 23.4, "Bi": 11.7, "B": 1.0, "F": 16.6}}, "structure": {"cell": {"a": 10.812, "b": 6.785, "c": 11.75}, "sites": [["Ba", "4c", 0.2198, 0.25, 0.0932], ["Bi", "4c", 0.4992, 0.25, 0.7889], ["B", "4c", 0.3446, 0.25, 0.4199], ["F", "4c", 0.104, 0.25, 0.8504], ["F", "4c", 0.3011, 0.25, 0.308], ["F", "4c", 0.3964, 0.25, 0.9311], ["F", "4c", 0.4745, 0.25, 0.4193], ["F", "8d", 0.1036, 0.0379, 0.6416], ["F", "8d", 0.1122, 0.5429, 0.2231], ["F", "8d", 0.1979, 0.5821, 0.9765]], "relaxed_in": "r²SCAN", "starting_structure": "a guess, made by putting other elements into another crystal's structure, and relaxing or resizing it with learned potentials"}, "ground_state": {"method": "r²SCAN", "program": "our DFT code", "energy_above_hull_meV_per_atom": 0, "magnetic_order": "none"}, "notes_on_the_results": {"notes": ["The basins leave out 6% of the cell, where the density is under 0.001 electrons per bohr³."]}, "run_times": {"this_property": ["Our DFT code, r²SCAN single point with Bader charges (52 atoms, 54 k-points): 18 s on 16 vCPUs (AMD EPYC)."]}}